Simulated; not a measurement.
{"material": "P6₃mc AlN(10-10) on Pnma SrCaGe(100)", "family": "junctions of semiconductors and insulators", "design": {"substrate": "SrCaGe", "film": "AlN", "fit": 1}, "method": "One abrupt interface between two stoichiometric slabs in vacuum, at 0 K, with the film strained to the substrate. Indices are on the axes of each space group's standard setting. Each crystal was relaxed beforehand in r²SCAN+rVV10 in VASP. The learned potential PET-MAD ranked its faces and endings, and with D3 chose the arrangement, and but for magnetic metals and some other magnets set the film's thinning and inner displacements and each slab's far face, which DFT holds as they are. r²SCAN+rVV10 in our DFT code (PAW, 480 eV, dipole correction) relaxed up to 6 Å on each side of the interface, and the same atoms of each slab alone, for up to three pairs of endings. The values are those of the pair with the highest work of separation less the cost of its two cuts, which is the potential's less what the bare slabs gain in DFT. Band edges are those of the unstrained bulk crystals in HSE06, plus any spin–orbit shift from r²SCAN in VASP, lined up by the atoms' potentials in each slab's middle, and followed to the interface along any field there.", "check_against_measurements": {"summary": "The valence offsets were compared with published measurements on 103 pairs, whatever face was measured, and the conduction offsets on 40, many of them derived from measured gaps. They were 0.91 and 0.93 eV off (root mean square). Half of the valence offsets were within 0.38 eV, but 19 missed by over 1 eV, and the worst by 3.9 eV. Sorted afterwards, those with a face that is said to be made neutral by a partly filled plane, or with a warning of a field, did no better than predicting no change, and those with a gap of over 6 eV were about 1.2 eV off. The work and the dipole are unchecked. About a fifth of the library was added after this comparison: most of its magnets, ordered alloys and semimetals, every crystal of over 24 atoms, and those with Pr, Nd or a noble gas.", "properties": {"valence offset": {"bar": "missed, with a mean error in a change of 0.92 eV, against a bar of 0.35 and 1.76 for predicting no change", "least_change_taken_as_resolved": "0.95 eV"}, "conduction offset": {"bar": "missed, with a mean error in a change of 0.70 eV, against a bar of 0.35 and 1.42 for predicting no change", "least_change_taken_as_resolved": "0.95 eV"}}}, "warnings": ["Nothing tests how far the two crystals would react in time, or whether this interface could be grown. Other faces, endings or oxygen contents can give very different values."], "substrate": {"formula": "SrCaGe", "space_group": "Pnma", "lattice_lengths_A": [8.089, 4.923, 9.116], "face": "(100)", "cells_in_the_ending": 1, "outer_planes_before_relaxing": "Sr, Ca at 1.0 Å, Ge₂ at 1.8 Å, Ca at 2.7 Å", "on_the_relaxed_bare_face": "each element's outermost atom lies at a depth of 0.0 Å for Sr, 0.6 Å for Ca and 1.3 Å for Ge", "hse06_gap_eV": 0.86, "r2scan_rvv10_gap_without_spin_orbit_coupling_eV": 0.73, "spin_orbit_coupling_included": true, "bare_ionisation_energy_eV": 2.44, "bare_electron_affinity_eV": 1.59}, "film": {"formula": "AlN", "space_group": "P6_3mc", "lattice_lengths_A": [3.102, 3.102, 4.972], "face": "(10-10)", "cells_in_the_ending": 1, "outer_planes_before_relaxing": "AlN, AlN at 0.9 Å, AlN at 2.7 Å", "on_the_relaxed_bare_face": "each element's outermost atom lies at a depth of 0.0 Å for N and 0.2 Å for Al", "note": "The lattice lengths are the unstrained crystal's, and the bare levels the strained film's.", "hse06_gap_eV": 5.64, "r2scan_rvv10_gap_without_spin_orbit_coupling_eV": 4.88, "spin_orbit_coupling_included": false, "bare_ionisation_energy_eV": 6.82, "bare_electron_affinity_eV": 1.17}, "fit": "3 cells of AlN(10-10) on 1 of SrCaGe(100), with [0001] along [010], in 44.9 Å² and 120 atoms; the film is strained by −1.0% and −2.0% in the plane and +1.0% along its normal", "values": {"valence_offset_eV": -3.17, "conduction_offset_eV": 1.61, "work_of_separation_J_per_m2": 1.68, "shortest_distance_across_A": 2.38, "interface_dipole_eV": 1.2, "alignment": "straddling (type I), with the lower conduction edge in SrCaGe and the higher valence edge in SrCaGe"}, "standard_errors": {}, "definitions": {"valence_offset_eV": "The film's valence edge less the substrate's.", "conduction_offset_eV": "The film's conduction edge less the substrate's.", "work_of_separation_J_per_m2": "The energy to part the interface into two relaxed slabs, with the film still strained.", "shortest_distance_across_A": "The shortest distance between an atom of the substrate and one of the film.", "interface_dipole_eV": "How far joining raises the film's levels against the substrate's, from where a common vacuum level puts them."}, "search": ["the learned potential PET-MAD, with D3's dispersion, relaxed 32 placings, and has a work of separation of 1.74 J/m² for this one", "SrCaGe ends, before relaxing and in one cell of its face, in Sr, Ca at 1.0 Å, Ge₂ at 1.8 Å, Ca at 2.7 Å", "AlN ends, before relaxing and in one cell of its face, in AlN, AlN at 0.9 Å, AlN at 2.7 Å"], "other_endings": [], "bonding": "shortest distance across 2.38 Å (N–Ca, the film's atom first); contacts within 1.17 times their covalent radii and 0.7 Å of both atoms' shortest: N–Ca 2.2 per nm² at 2.38 Å, N–Sr 4.5 per nm² at 2.49–2.67 Å, Al–Ge 2.2 per nm² at 2.78 Å, Al–Sr 2.2 per nm² at 3.00 Å, Al–Ca 2.2 per nm² at 3.07 Å", "structure": {"cell_A": [[4.923, 0.0, 0.0], [0.0, 9.116, 0.0], [0.0, 0.0, 56.0]], "symbols": "Sr Ca Ge Ge Ca Sr Sr Ca Ge Ge Ca Sr Sr Ca Ge Ge Ca Sr Sr Ca Ge Ge Ca Sr Sr Ca Ge Ge Ca Sr Sr Ca Ge Ge Ca Sr Al N Al N Al N Al N Al N Al N Al N Al N Al N Al N Al N Al N Al N Al N Al N Al N Al N Al N Al N Al N Al N Al N Al N Al N Al N Al N Al N Al N Al N Al N Al N Al N Al N Al N Al N Al N Al N Al N Al N Al N Al N Al N", "substrate_atoms": 36, "positions_from_the_learned_potential_A": [[1.23, 7.44, 6.83], [1.23, 3.66, 7.47], [3.69, 5.6, 8.06], [1.23, 0.96, 8.67], [3.69, 8.57, 9.24], [3.69, 2.92, 10.19], [1.23, 6.22, 10.57], [1.23, 0.67, 11.65], [3.69, 8.15, 12.28], [1.23, 3.59, 12.55], [3.69, 5.23, 13.24], [3.69, 1.63, 14.26], [1.23, 7.48, 14.61], [1.23, 3.88, 15.63], [3.69, 5.52, 16.32], [1.23, 0.97, 16.6], [3.69, 8.44, 17.29], [3.69, 2.93, 18.31], [1.23, 6.19, 18.66], [1.23, 0.68, 19.68], [3.69, 8.15, 20.37], [1.23, 3.59, 20.64], [3.69, 5.23, 21.33], [3.69, 1.63, 22.35], [1.23, 7.48, 22.7], [1.23, 3.88, 23.72], [3.69, 5.52, 24.41], [1.23, 0.97, 24.69], [3.69, 8.4, 25.33], [3.7, 2.9, 26.41], [1.22, 6.11, 26.96], [1.23, 0.46, 27.76], [3.7, 8.03, 28.23], [1.2, 3.52, 29.03], [3.66, 5.35, 29.93], [3.62, 1.74, 30.0], [3.34, 4.98, 48.96], [1.6, 4.98, 49.17], [1.03, 3.46, 48.36], [4.07, 3.46, 48.28], [3.45, 3.46, 46.44], [1.58, 3.46, 46.49], [1.02, 1.94, 45.58], [4.05, 1.94, 45.56], [3.47, 4.98, 43.77], [1.58, 4.98, 43.78], [1.0, 3.46, 42.86], [4.04, 3.46, 42.85], [3.47, 3.46, 41.06], [1.58, 3.46, 41.07], [1.0, 1.94, 40.14], [4.04, 1.94, 40.14], [3.47, 4.98, 38.35], [1.58, 4.98, 38.36], [1.0, 3.46, 37.43], [4.04, 3.46, 37.42], [3.47, 3.47, 35.66], [1.59, 3.47, 35.64], [1.0, 1.97, 34.74], [4.05, 1.96, 34.75], [3.47, 4.94, 32.94], [1.58, 4.96, 32.9], [0.96, 3.47, 31.85], [4.02, 3.46, 31.98], [3.34, 8.02, 48.96], [1.6, 8.02, 49.17], [1.03, 6.5, 48.36], [4.07, 6.5, 48.28], [3.45, 6.5, 46.44], [1.58, 6.5, 46.49], [1.02, 4.98, 45.58], [4.05, 4.98, 45.56], [3.47, 8.02, 43.77], [1.58, 8.02, 43.78], [1.0, 6.5, 42.86], [4.04, 6.5, 42.85], [3.47, 6.5, 41.06], [1.58, 6.5, 41.07], [1.0, 4.98, 40.14], [4.04, 4.98, 40.14], [3.47, 8.02, 38.35], [1.58, 8.02, 38.36], [1.0, 6.5, 37.43], [4.04, 6.5, 37.42], [3.47, 6.5, 35.64], [1.58, 6.49, 35.62], [0.99, 4.96, 34.73], [4.04, 4.98, 34.72], [3.46, 8.01, 32.85], [1.58, 8.01, 32.9], [0.86, 6.48, 32.25], [4.02, 6.46, 31.99], [3.34, 1.94, 48.96], [1.6, 1.94, 49.17], [1.03, 0.42, 48.36], [4.07, 0.42, 48.28], [3.45, 0.42, 46.44], [1.58, 0.42, 46.49], [1.02, 8.02, 45.58], [4.05, 8.02, 45.56], [3.47, 1.94, 43.77], [1.58, 1.94, 43.78], [1.0, 0.43, 42.86], [4.04, 0.42, 42.85], [3.47, 0.42, 41.06], [1.58, 0.43, 41.07], [1.0, 8.02, 40.14], [4.04, 8.02, 40.14], [3.47, 1.94, 38.35], [1.58, 1.94, 38.36], [1.0, 0.43, 37.43], [4.04, 0.42, 37.42], [3.47, 0.42, 35.64], [1.58, 0.43, 35.62], [0.99, 8.02, 34.76], [4.03, 8.01, 34.68], [3.47, 1.99, 32.98], [1.59, 1.98, 32.9], [0.88, 0.44, 32.25], [4.03, 0.46, 32.08]], "relaxed_positions_A": [[1.23, 7.44, 6.83], [1.23, 3.66, 7.47], [3.69, 5.6, 8.06], [1.23, 0.96, 8.67], [3.69, 8.57, 9.24], [3.69, 2.92, 10.19], [1.23, 6.22, 10.57], [1.23, 0.67, 11.65], [3.69, 8.15, 12.28], [1.23, 3.59, 12.55], [3.69, 5.23, 13.24], [3.69, 1.63, 14.26], [1.23, 7.48, 14.61], [1.23, 3.88, 15.63], [3.69, 5.52, 16.32], [1.23, 0.97, 16.6], [3.69, 8.44, 17.29], [3.69, 2.93, 18.31], [1.23, 6.19, 18.66], [1.23, 0.68, 19.68], [3.69, 8.15, 20.37], [1.23, 3.59, 20.64], [3.69, 5.23, 21.33], [3.69, 1.63, 22.35], [1.23, 7.48, 22.7], [1.23, 3.88, 23.72], [3.69, 5.52, 24.41], [1.23, 0.97, 24.69], [3.68, 8.38, 25.33], [3.68, 2.91, 26.37], [1.22, 6.09, 26.97], [1.2, 0.46, 27.76], [3.64, 8.05, 28.26], [1.24, 3.55, 29.08], [3.7, 5.42, 29.89], [3.65, 1.73, 29.98], [3.37, 4.98, 48.95], [1.62, 4.97, 49.17], [1.06, 3.46, 48.35], [4.1, 3.46, 48.27], [3.48, 3.46, 46.44], [1.61, 3.46, 46.49], [1.04, 1.94, 45.57], [4.08, 1.94, 45.56], [3.49, 4.98, 43.77], [1.61, 4.98, 43.78], [1.03, 3.46, 42.85], [4.07, 3.46, 42.85], [3.49, 3.46, 41.06], [1.61, 3.46, 41.07], [1.03, 1.94, 40.14], [4.07, 1.94, 40.13], [3.49, 4.98, 38.34], [1.61, 4.98, 38.35], [1.03, 3.46, 37.43], [4.07, 3.46, 37.42], [3.5, 3.46, 35.65], [1.62, 3.46, 35.64], [1.03, 1.96, 34.72], [4.08, 1.95, 34.75], [3.51, 4.93, 32.91], [1.62, 4.95, 32.9], [1.0, 3.47, 31.85], [4.06, 3.46, 31.98], [3.37, 8.01, 48.95], [1.62, 8.01, 49.17], [1.06, 6.49, 48.35], [4.1, 6.49, 48.27], [3.48, 6.5, 46.44], [1.61, 6.5, 46.49], [1.04, 4.98, 45.57], [4.08, 4.98, 45.56], [3.49, 8.02, 43.77], [1.61, 8.02, 43.78], [1.03, 6.5, 42.85], [4.07, 6.5, 42.85], [3.49, 6.5, 41.06], [1.61, 6.5, 41.07], [1.03, 4.98, 40.14], [4.07, 4.98, 40.13], [3.49, 8.02, 38.34], [1.61, 8.02, 38.35], [1.03, 6.5, 37.43], [4.07, 6.5, 37.42], [3.5, 6.5, 35.62], [1.61, 6.49, 35.63], [1.03, 4.96, 34.71], [4.07, 4.97, 34.72], [3.51, 8.01, 32.83], [1.62, 8.01, 32.91], [0.94, 6.48, 32.17], [4.07, 6.45, 32.0], [3.37, 1.94, 48.95], [1.62, 1.94, 49.17], [1.06, 0.42, 48.35], [4.1, 0.42, 48.27], [3.48, 0.42, 46.44], [1.61, 0.42, 46.49], [1.04, 8.01, 45.57], [4.08, 8.01, 45.56], [3.49, 1.94, 43.77], [1.61, 1.94, 43.78], [1.03, 0.42, 42.85], [4.07, 0.42, 42.85], [3.49, 0.42, 41.06], [1.61, 0.42, 41.07], [1.03, 8.02, 40.14], [4.07, 8.02, 40.13], [3.49, 1.94, 38.34], [1.61, 1.94, 38.35], [1.03, 0.42, 37.43], [4.07, 0.42, 37.42], [3.5, 0.41, 35.62], [1.61, 0.42, 35.63], [1.02, 8.01, 34.74], [4.07, 8.01, 34.68], [3.52, 1.99, 32.96], [1.63, 1.98, 32.9], [0.95, 0.44, 32.19], [4.09, 0.46, 32.08]], "largest_force_eV_per_A": 0.078}, "run_times": ["structure search with the learned potential PET-MAD and D3 (120 atoms): 271 s on 16 vCPUs (AMD EPYC).", "r²SCAN+rVV10 potentials and edges of a bulk crystal in our DFT code, 2 runs (4 to 12 atoms): 4 to 16 s each on 16 vCPUs (AMD EPYC).", "HSE06 band edges of a bulk crystal in our DFT code, 2 runs (4 to 12 atoms): 8 to 9 s each on 16 vCPUs (AMD EPYC, Intel Xeon).", "r²SCAN+rVV10 relaxation of a slab in our DFT code, 3 runs (36 to 120 atoms): 57 to 541 s each on 16 vCPUs (AMD EPYC).", "r²SCAN+rVV10 single point of a slab in our DFT code, 3 runs (36 to 120 atoms): 15 to 106 s each on 16 vCPUs (AMD EPYC)."]}